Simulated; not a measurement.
{"formula": "IrPt3Si4", "space_group": "Pm", "property": "orbital make-up of the electronic states", "method": {"name": "r²SCAN, with Löwdin's projections of the states", "program": "our DFT code", "known_error": "In our tests on 61 crystals, our DFT code and VASP agreed within 0.05 eV on a centre and 1 point on a share nine times in ten, but another choice of orbitals often changes a share by 10 to 60% of itself, and typically moves a centre by 0.1 eV, or by 0.3 for an early metal's d and 0.7 for a metal's p."}, "notes": ["Our DFT code projects the states on free atoms' orbitals, made orthogonal by Löwdin's method, and our own script averages over energy, so counts and shares are approximate.", "A shell's centre is the mean energy of the middle 80% of its filled states, over all its element's atoms, and its marks are the means around their 10% and 90% points. Its count includes its share of the bonds, so a formally empty shell has one too.", "Energies are from the Fermi level, and states are counted down to −12 eV, or −17 for Si 3p. A shell may have gaps between its marks, so its centre is a mean and needn't be a level. Weight in a distant band can pull a mark far out, and the centre too.", "Densities of states are of both spins, and are converged to about 5%, except beside narrow peaks and in dips. Those at the Fermi level are averaged over about 0.1 eV, so beside a steep edge they take in its tail.", "The rest of the states lies in shells that aren't named, such as most elements' outer s, or in no orbital, as between the atoms. Most metals' empty p shells aren't projected on, so their neighbours' counts and shares take in part of that weight.", "These states are calculated without spin–orbit coupling, which would split Ir 5d and Pt 5d."], "structure": {"cell": {"a": 5.508, "b": 3.592, "c": 5.987, "beta": 90.37}, "sites": [["Ir", "1a", 0, 0, 0], ["Pt", "1a", 0.4996, 0, 0.1073], ["Pt", "1b", 0.4899, 0.5, 0.4989], ["Pt", "1b", 0.9918, 0.5, 0.6089], ["Si", "1a", 0.3135, 0, 0.7239], ["Si", "1a", 0.8245, 0, 0.3797], ["Si", "1b", 0.1668, 0.5, 0.2174], ["Si", "1b", 0.6853, 0.5, 0.8905]], "relaxed_in": "r²SCAN", "starting_structure": "a guess, made by putting other elements into another crystal's structure, and relaxing or resizing it with learned potentials"}, "values": {"filled_shells": {"Ir 5d": {"electrons_per_atom": 8.1, "centre_eV": -4.06, "lower_mark_eV": -7.2, "upper_mark_eV": -1.7}, "Pt 5d": {"electrons_per_atom": 8.9, "centre_eV": -5.04, "lower_mark_eV": -7.6, "upper_mark_eV": -2.6}, "Si 3p": {"electrons_per_atom": 2.7, "centre_eV": -5.19, "lower_mark_eV": -9.1, "upper_mark_eV": -1.5}}, "states_at_the_fermi_level_per_eV_per_atom": 0.22, "mean_states_per_eV_per_atom_in_ranges_from_the_fermi_level": {"−1.5 to 0 eV": 0.21, "−0.3 to 0 eV": 0.22, "0 to 0.3 eV": 0.22, "0 to 1.5 eV": 0.27}, "shares_at_the_fermi_level_percent": {"Pt 5d": 33, "Si 3p": 33, "Ir 5d": 15, "the rest": 19}, "states_at_the_fermi_level_per_eV_per_atom_of_its_element": {"Ir 5d": 0.27, "Pt 5d": 0.19, "Si 3p": 0.14}}, "ground_state": {"method": "r²SCAN", "program": "our DFT code", "energy_above_hull_meV_per_atom": 0, "magnetic_order": "none"}, "notes_on_the_results": {"notes": ["Within 1.5 eV of the Fermi level the density of states, per eV and atom and averaged over about 0.1 eV, is highest (0.46) at the lower end of that range. Within 1.5 eV of the Fermi level it is lowest (0.13) at −0.70 eV."]}, "run_times": {"this_property": ["Our DFT code, r²SCAN single point with density of states (8 atoms, 420 k-points, 2,376-point k-mesh for the density of states): 47 s on 16 vCPUs (AMD EPYC)."]}}